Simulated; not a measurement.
{"property": "segregation of a dopant, solute or vacancy to a planar fault", "host": "Ta", "host_structure": "bcc", "fault": "coherent twin boundary on (1 1 2)", "guest": "Mo on a site of Ta", "series": ["Guests on sites of Ta at the coherent twin boundary on (1 1 2) in bcc Ta"], "definition": "A segregation energy is that of the cell with the guest at a site, less that with it at the reference, 8.8 Å from the fault's middle. A negative one means that the fault binds the guest. The crystal is mirrored across the boundary. As the clean fault relaxed, its two sides moved 0.5 Å sideways from the ideal structure's.", "method": "r²SCAN, with plane waves and PAW, in a fixed periodic cell of 156 sites, in which the faults lie 18 Å apart and the guest 9.3 Å from its images. The learned potential PET-MAD, which knows no charge, relaxed 15 starts, with the guest or its neighbours pushed off each site. r²SCAN relaxed every atom, from each ideal site, keeping each start's symmetry, with each grain's centre held sideways. The plane waves faded out smoothly about a cutoff of 450 eV, with Gaussian smearing of 0.2 eV, and energies are taken to zero width. It was relaxed on 4×4×1 k-points, and its energy is on 7×6×2 (generalised). The DFT code's search for lower electronic states ran on each final structure, on the coarser mesh, and included magnetic ones. PBEsol and RPBE repeated the main sites as single points on r²SCAN's structures, at 300 and 300 eV. The structures were scaled by 0.993 for PBEsol and 1.010 for RPBE, which brings the pure host to that functional's own volume. There is no spin–orbit coupling, and no vibration or temperature. Neighbours are listed out to 3.49 Å, or to 1.22 times the nearest one's distance if that is more.", "known_errors": "These segregation energies haven't been checked against measurements. Wider or longer cells, or denser k-meshes, moved the energies of ten substitutional solutes in nonmagnetic elemental metals by 0.005 eV (5%) on average, and at most by 0.02. Larger cells weren't tried in compounds. A search with three times the starts and no symmetry changed one of 13 cases drawn at random, none of them an interstitial, by over 0.01 eV. That was Ni in TiN, by 0.06, which can leave its site in several directions. A metal's expansion is an estimate, corrected by the finer mesh's stress and a guessed stiffness, and can differ by 0.05 Å from its relaxed structure's.", "segregation_energy_on_the_site_nearest_the_fault's_middle_eV": {"r2SCAN": 0.265, "PBEsol": 0.216, "RPBE": 0.233}, "agreement": "The methods agree on the sign. They span 0.049, or 21% of their mean size.", "lowest_site_near_the_fault": {"height_ang": -2.08, "segregation_energy_eV": {"r2SCAN": -0.003, "PBEsol": 0.0, "RPBE": -0.005}}, "sites": [{"height_ang": -0.67, "segregation_energy_eV": {"r2SCAN": 0.265, "PBEsol": 0.216, "RPBE": 0.233}, "r2SCAN": {"without_the_guest": {"neighbours_ang": "1 Ta at 2.810, 2 Ta at 2.856, 2 Ta at 2.862, 1 Ta at 2.909, 4 Ta at 3.054, 1 Ta at 3.258, 2 Ta at 3.385", "bader_charge_e": 0.02}, "neighbours_ang": "1 Ta at 2.758, 2 Ta at 2.782, 2 Ta at 2.813, 1 Ta at 2.850, 2 Ta at 3.053, 2 Ta at 3.087, 1 Ta at 3.265, 2 Ta at 3.395", "move_off_the_site_ang": 0.03, "bader_charge_e": -0.6, "segregation_on_the_coarser_mesh_eV": 0.273}}, {"height_ang": -2.08, "segregation_energy_eV": {"r2SCAN": -0.003, "PBEsol": 0.0, "RPBE": -0.005}, "r2SCAN": {"without_the_guest": {"neighbours_ang": "1 Ta at 2.810, 1 Ta at 2.824, 2 Ta at 2.843, 2 Ta at 2.856, 2 Ta at 2.862, 1 Ta at 3.281, 2 Ta at 3.289, 2 Ta at 3.385", "bader_charge_e": -0.04}, "neighbours_ang": "1 Ta at 2.757, 1 Ta at 2.766, 3 Ta at 2.799, 2 Ta at 2.804, 1 Ta at 2.813, 3 Ta at 3.324, 2 Ta at 3.409", "move_off_the_site_ang": 0.02, "bader_charge_e": -0.67, "segregation_on_the_coarser_mesh_eV": -0.001}}, {"height_ang": -3.38, "segregation_energy_eV": {"r2SCAN": 0.052}, "r2SCAN": {"without_the_guest": {"neighbours_ang": "2 Ta at 2.843, 3 Ta at 2.862, 2 Ta at 2.868, 1 Ta at 2.909, 1 Ta at 3.258, 2 Ta at 3.289, 2 Ta at 3.301, 1 Ta at 3.318", "bader_charge_e": 0.02}, "neighbours_ang": "1 Ta at 2.786, 2 Ta at 2.796, 1 Ta at 2.806, 3 Ta at 2.815, 1 Ta at 2.849, 1 Ta at 3.294, 4 Ta at 3.329, 1 Ta at 3.339", "move_off_the_site_ang": 0.01, "bader_charge_e": -0.62, "segregation_on_the_coarser_mesh_eV": 0.054}}, {"height_ang": -7.44, "segregation_energy_eV": {"r2SCAN": 0.003}, "r2SCAN": {"without_the_guest": {"neighbours_ang": "7 Ta at 2.862, 1 Ta at 2.866, 3 Ta at 3.302, 3 Ta at 3.309", "bader_charge_e": 0.0}, "neighbours_ang": "3 Ta at 2.801, 5 Ta at 2.805, 1 Ta at 3.329, 1 Ta at 3.335, 4 Ta at 3.345", "move_off_the_site_ang": 0.0, "bader_charge_e": -0.64, "segregation_on_the_coarser_mesh_eV": 0.003}}, {"height_ang": -8.79, "role": "the reference", "stands_at_eV": 0.0, "r2SCAN": {"without_the_guest": {"neighbours_ang": "8 Ta at 2.862, 6 Ta at 3.307", "bader_charge_e": 0.0}, "neighbours_ang": "8 Ta at 2.804, 2 Ta at 3.334, 4 Ta at 3.346", "move_off_the_site_ang": 0.0, "bader_charge_e": -0.65}}], "relaxation_volume_at_the_reference_from_the_cell's_pressure_r2SCAN_ang3": -2.7, "clean_fault_r2SCAN": {"energy_mJ_per_m2": 255, "expansion_along_the_normal_ang": 0.04, "volume_for_each_site_ang3": 18.09}, "perfect_crystal_r2SCAN": {"space_group": "Im-3m (229)", "unstrained_cell_to_which_the_indices_refer": {"a_ang": 3.305, "b_ang": 3.305, "c_ang": 3.305, "alpha": 90.0, "beta": 90.0, "gamma": 90.0}, "bulk_modulus_at_fixed_shape_and_sites_GPa": 200}, "structures_r2SCAN": {"about": "The atoms are those nearest the guest, in Å from it, with z along the fault's normal.", "cell_ang": [[0.0, -9.348, 0.0], [8.587, 4.674, 0.0], [0.0, 0.0, 35.15]], "at_a_height_of_-0.67_ang": ["Mo 0.000 0.000 0.000", "Ta -2.758 0.000 0.019", "Ta 2.781 0.000 0.011", "Ta -0.543 0.000 2.730", "Ta 0.853 -2.313 -1.356", "Ta 0.853 2.313 -1.356", "Ta -1.034 0.000 -2.655", "Ta -1.406 2.346 1.356", "Ta -1.406 -2.346 1.356", "Ta 1.449 -2.348 1.384", "Ta 1.449 2.348 1.384", "Ta 1.828 0.000 -2.706", "Ta -2.004 2.364 -1.388", "Ta -2.004 -2.364 -1.388", "Ta 2.302 0.000 2.784", "Ta -3.402 0.000 2.758", "Ta 3.721 -2.325 -1.370", "Ta 3.721 2.325 -1.370", "Ta -0.070 -2.335 -4.025", "Ta -0.070 2.335 -4.025", "Ta 0.015 4.674 0.035", "Ta 0.393 -2.336 4.072", "Ta 0.393 2.336 4.072", "Ta -3.899 0.000 -2.674", "Ta -4.275 2.340 1.367", "Ta -4.275 -2.340 1.367"], "at_the_reference": ["Mo 0.000 0.000 0.000", "Ta 0.941 0.000 2.639", "Ta -0.941 0.000 -2.639", "Ta 0.929 -2.293 -1.321", "Ta -0.929 2.293 1.321", "Ta 0.929 2.293 -1.321", "Ta -0.929 -2.293 1.321", "Ta 2.806 0.000 -0.004", "Ta -2.806 0.000 0.004", "Ta 1.918 0.000 -2.727", "Ta -1.918 0.000 2.727", "Ta 1.937 -2.365 1.360", "Ta -1.937 2.365 -1.360", "Ta 1.937 2.365 1.360", "Ta -1.937 -2.365 -1.360", "Ta -3.796 2.338 1.344", "Ta 3.796 -2.338 -1.344", "Ta -3.796 -2.338 1.344", "Ta 3.796 2.338 -1.344", "Ta 0.000 -2.334 4.033", "Ta 0.000 -2.334 -4.033", "Ta 0.000 2.334 4.033", "Ta 0.000 2.334 -4.033", "Ta 3.815 0.000 2.688", "Ta -3.815 0.000 -2.688", "Ta 0.000 -4.674 0.000"]}, "run_times": ["r²SCAN relaxation of the perfect crystal, in the DFT code (1 atoms): 18 s on 8 vCPUs (AMD EPYC).", "a search of a boundary's structures on the learned potential PET-MAD (26 atoms): 58 s on 16 vCPUs (AMD EPYC).", "r²SCAN relaxation of a fault, with single points of it and of the perfect crystal, in the DFT code, in which at least one calculation stopped for want of memory (26 atoms): 2,275 s on 16 vCPUs (AMD EPYC).", "a search of a guest's sites and forms on the learned potential PET-MAD (156 atoms): 31 s on 16 vCPUs (Intel Xeon).", "r²SCAN runs of the wide cell without a guest, in the DFT code, 2 runs (156 atoms): 538 to 1,662 s each on 16 vCPUs (AMD EPYC).", "r²SCAN relaxation and single point of a guest at one site, in the DFT code, 5 runs (156 atoms): 2,047 to 3,739 s each on 32 vCPUs (AMD EPYC, Intel Xeon).", "PBEsol search for the perfect crystal's volume, in the DFT code (1 atoms): 7 s on 8 vCPUs (AMD EPYC).", "PBEsol single points on r²SCAN's structures, in the DFT code, 3 runs (156 atoms): 1,559 to 2,723 s each on 16 vCPUs (Intel Xeon 6975P-C).", "RPBE search for the perfect crystal's volume, in the DFT code (1 atoms): 6 s on 8 vCPUs (AMD EPYC).", "RPBE single points on r²SCAN's structures, in the DFT code, 3 runs (156 atoms): 1,943 to 2,474 s each on 16 vCPUs (Intel Xeon 6975P-C, Intel Xeon Platinum 8488C)."]}